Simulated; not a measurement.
{"formula": "Ge2P2S6", "space_group": "Pc", "property": "infrared spectrum", "method": {"name": "r²SCAN+rVV10, from the harmonic vibrations at Γ and the Born charges, with the response to a field in r²SCAN", "program": "dft", "known_error": "In our tests of r²SCAN on 200 measured infrared and Raman lines of 41 crystals, half of the frequencies were within 1.6% and nine in ten within 7%, soft ones worst, but no intensity was compared with a measurement."}, "notes": ["By symmetry, the optical modes are 28A′ + 29A″, seen in both Raman and infrared spectra.", "Only a few kinds of bond are examined in naming a mode's motion, so it may also stretch others.", "The lines are at their harmonic, transverse frequencies. Stability away from Γ wasn't calculated. Intensities are areas, averaged over directions and for a mole of the formula as it's written. A relative one has the largest as 100. Brackets give the direction of the field that is absorbed. Only the main shares of the kinetic energy are given.", "The remaining notes are on the crystal's structure and ground state.", "The gap in r²SCAN+rVV10 is typically 20 to 30% too narrow, by our tests."], "caution": "Some of these results are doubtful; see the notes after them.", "structure": {"cell": {"a": 6.398, "b": 7.442, "c": 11.456, "beta": 123.29}, "sites": [["Ge", "2a", 0, 0.0947, 0], ["Ge", "2a", 0.4294, 0.3554, 0.4645], ["P", "2a", 0.8321, 0.1365, 0.2346], ["P", "2a", 0.8292, 0.3556, 0.3659], ["S", "2a", 0.0524, 0.4567, 0.8591], ["S", "2a", 0.2018, 0.0715, 0.3388], ["S", "2a", 0.4757, 0.4519, 0.276], ["S", "2a", 0.649, 0.0689, 0.7574], ["S", "2a", 0.6759, 0.2262, 0.0384], ["S", "2a", 0.9667, 0.2328, 0.5529]], "relaxed_in": "r²SCAN+rVV10", "starting_structure": "a guess, made by putting other elements into another crystal's structure, and relaxing or resizing it with learned potentials"}, "values": {"infrared_active_lines": 57, "strongest_line_cm-1": 567, "its_intensity_km_per_mol": 612, "total_intensity_km_per_mol": 3718, "highest_polar_longitudinal_frequency_cm-1": 618, "lines": [{"frequency_cm-1": 48, "symmetry": "A′ (⊥ b)", "relative_intensity": 5, "raman_active": true, "kinetic_energy": "Ge 57%, S 35%"}, {"frequency_cm-1": 51, "symmetry": "A″ (∥ b)", "relative_intensity": 0, "raman_active": true, "kinetic_energy": "S 48%, Ge 39%"}, {"frequency_cm-1": 62, "symmetry": "A′ (⊥ b)", "relative_intensity": 7, "raman_active": true, "kinetic_energy": "Ge 58%, S 38%"}, {"frequency_cm-1": 66, "symmetry": "A″ (∥ b)", "relative_intensity": 0, "raman_active": true, "kinetic_energy": "S 52%, Ge 41%"}, {"frequency_cm-1": 72, "symmetry": "A″ (∥ b)", "relative_intensity": 0, "raman_active": true, "kinetic_energy": "Ge 62%, S 33%"}, {"frequency_cm-1": 76, "symmetry": "A″ (∥ b)", "relative_intensity": 0, "raman_active": true, "kinetic_energy": "Ge 51%, S 39%"}, {"frequency_cm-1": 77, "symmetry": "A′ (⊥ b)", "relative_intensity": 1, "raman_active": true, "kinetic_energy": "S 48%, Ge 42%"}, {"frequency_cm-1": 84, "symmetry": "A′ (⊥ b)", "relative_intensity": 9, "raman_active": true, "kinetic_energy": "Ge 60%, S 35%"}, {"frequency_cm-1": 91, "symmetry": "A″ (∥ b)", "relative_intensity": 0, "raman_active": true, "kinetic_energy": "Ge 78%, S 21%"}, {"frequency_cm-1": 96, "symmetry": "A′ (⊥ b)", "relative_intensity": 9, "raman_active": true, "kinetic_energy": "S 63%, Ge 36%"}, {"frequency_cm-1": 106, "symmetry": "A″ (∥ b)", "relative_intensity": 1, "raman_active": true, "kinetic_energy": "S 81%, Ge 16%"}, {"frequency_cm-1": 113, "symmetry": "A″ (∥ b)", "relative_intensity": 3, "raman_active": true, "kinetic_energy": "S 58%, Ge 38%"}, {"frequency_cm-1": 116, "symmetry": "A′ (⊥ b)", "relative_intensity": 21, "raman_active": true, "kinetic_energy": "S 64%, Ge 31%"}, {"frequency_cm-1": 116, "symmetry": "A″ (∥ b)", "relative_intensity": 2, "raman_active": true, "kinetic_energy": "S 75%, Ge 23%"}, {"frequency_cm-1": 121, "symmetry": "A′ (⊥ b)", "relative_intensity": 12, "raman_active": true, "kinetic_energy": "S 70%, Ge 25%"}, {"frequency_cm-1": 128, "symmetry": "A′ (⊥ b)", "relative_intensity": 5, "raman_active": true, "kinetic_energy": "S 58%, Ge 37%"}, {"frequency_cm-1": 130, "symmetry": "A″ (∥ b)", "relative_intensity": 8, "raman_active": true, "kinetic_energy": "S 50%, Ge 39%"}, {"frequency_cm-1": 140, "symmetry": "A′ (⊥ b)", "relative_intensity": 1, "raman_active": true, "kinetic_energy": "S 78%, Ge 17%"}, {"frequency_cm-1": 141, "symmetry": "A″ (∥ b)", "relative_intensity": 3, "raman_active": true, "kinetic_energy": "S 83%"}, {"frequency_cm-1": 158, "symmetry": "A′ (⊥ b)", "relative_intensity": 4, "raman_active": true, "kinetic_energy": "S 47%, Ge 35%, P 17%"}, {"frequency_cm-1": 158, "symmetry": "A″ (∥ b)", "relative_intensity": 15, "raman_active": true, "kinetic_energy": "S 49%, Ge 30%, P 21%"}, {"frequency_cm-1": 171, "symmetry": "A′ (⊥ b)", "relative_intensity": 16, "raman_active": true, "kinetic_energy": "S 55%, Ge 35%"}, {"frequency_cm-1": 171, "symmetry": "A″ (∥ b)", "relative_intensity": 1, "raman_active": true, "kinetic_energy": "S 81%"}, {"frequency_cm-1": 176, "symmetry": "A′ (⊥ b)", "relative_intensity": 1, "raman_active": true, "kinetic_energy": "S 81%"}, {"frequency_cm-1": 181, "symmetry": "A″ (∥ b)", "relative_intensity": 0, "raman_active": true, "kinetic_energy": "S 47%, Ge 38%, P 16%"}, {"frequency_cm-1": 186, "symmetry": "A″ (∥ b)", "relative_intensity": 2, "raman_active": true, "kinetic_energy": "S 74%"}, {"frequency_cm-1": 190, "symmetry": "A′ (⊥ b)", "relative_intensity": 8, "raman_active": true, "kinetic_energy": "S 69%, P 22%"}, {"frequency_cm-1": 214, "symmetry": "A′ (⊥ b)", "relative_intensity": 13, "raman_active": true, "kinetic_energy": "S 79%"}, {"frequency_cm-1": 215, "symmetry": "A″ (∥ b)", "relative_intensity": 0, "raman_active": true, "kinetic_energy": "S 82%"}, {"frequency_cm-1": 224, "symmetry": "A′ (⊥ b)", "relative_intensity": 6, "raman_active": true, "kinetic_energy": "S 80%"}, {"frequency_cm-1": 230, "symmetry": "A″ (∥ b)", "relative_intensity": 1, "raman_active": true, "kinetic_energy": "S 68%, Ge 17%"}, {"frequency_cm-1": 231, "symmetry": "A′ (⊥ b)", "relative_intensity": 13, "raman_active": true, "kinetic_energy": "S 77%"}, {"frequency_cm-1": 234, "symmetry": "A″ (∥ b)", "relative_intensity": 0, "raman_active": true, "kinetic_energy": "S 81%"}, {"frequency_cm-1": 238, "symmetry": "A′ (⊥ b)", "relative_intensity": 53, "raman_active": true, "kinetic_energy": "S 86%"}, {"frequency_cm-1": 254, "symmetry": "A″ (∥ b)", "relative_intensity": 0, "raman_active": true, "kinetic_energy": "S 90%"}, {"frequency_cm-1": 255, "symmetry": "A′ (⊥ b)", "relative_intensity": 0, "raman_active": true, "kinetic_energy": "S 77%, P 21%"}, {"frequency_cm-1": 260, "symmetry": "A″ (∥ b)", "relative_intensity": 6, "raman_active": true, "kinetic_energy": "S 78%, P 19%"}, {"frequency_cm-1": 280, "symmetry": "A′ (⊥ b)", "relative_intensity": 29, "raman_active": true, "kinetic_energy": "S 70%, P 23%"}, {"frequency_cm-1": 283, "symmetry": "A″ (∥ b)", "relative_intensity": 25, "raman_active": true, "kinetic_energy": "S 76%, P 17%"}, {"frequency_cm-1": 293, "symmetry": "A″ (∥ b)", "relative_intensity": 3, "raman_active": true, "kinetic_energy": "S 73%"}, {"frequency_cm-1": 294, "symmetry": "A′ (⊥ b)", "relative_intensity": 4, "raman_active": true, "kinetic_energy": "S 80%"}, {"frequency_cm-1": 312, "symmetry": "A′ (⊥ b)", "relative_intensity": 2, "raman_active": true, "kinetic_energy": "S 84%"}, {"frequency_cm-1": 315, "symmetry": "A″ (∥ b)", "relative_intensity": 1, "raman_active": true, "kinetic_energy": "S 84%"}, {"frequency_cm-1": 379, "symmetry": "A″ (∥ b)", "relative_intensity": 0, "raman_active": true, "kinetic_energy": "S 79%, P 20%"}, {"frequency_cm-1": 380, "symmetry": "A′ (⊥ b)", "relative_intensity": 1, "raman_active": true, "kinetic_energy": "S 78%, P 21%"}, {"frequency_cm-1": 442, "symmetry": "A″ (∥ b)", "relative_intensity": 2, "raman_active": true, "kinetic_energy": "S 77%, P 22%", "motion": "stretches P–S"}, {"frequency_cm-1": 445, "symmetry": "A′ (⊥ b)", "relative_intensity": 14, "raman_active": true, "kinetic_energy": "S 80%, P 20%", "motion": "stretches P–S"}, {"frequency_cm-1": 543, "symmetry": "A′ (⊥ b)", "relative_intensity": 16, "raman_active": true, "kinetic_energy": "P 70%, S 29%", "motion": "stretches P–S"}, {"frequency_cm-1": 545, "symmetry": "A″ (∥ b)", "relative_intensity": 0, "raman_active": true, "kinetic_energy": "P 72%, S 28%", "motion": "stretches P–S"}, {"frequency_cm-1": 559, "symmetry": "A′ (⊥ b)", "relative_intensity": 11, "raman_active": true, "kinetic_energy": "P 62%, S 37%", "motion": "stretches P–S"}, {"frequency_cm-1": 562, "symmetry": "A″ (∥ b)", "relative_intensity": 0, "raman_active": true, "kinetic_energy": "P 63%, S 36%", "motion": "stretches P–S"}, {"frequency_cm-1": 567, "symmetry": "A′ (⊥ b)", "relative_intensity": 100, "raman_active": true, "kinetic_energy": "P 64%, S 35%", "motion": "stretches P–S"}, {"frequency_cm-1": 571, "symmetry": "A″ (∥ b)", "relative_intensity": 7, "raman_active": true, "kinetic_energy": "P 63%, S 36%", "motion": "stretches P–S"}, {"frequency_cm-1": 574, "symmetry": "A′ (⊥ b)", "relative_intensity": 10, "raman_active": true, "kinetic_energy": "P 63%, S 37%", "motion": "stretches P–S"}, {"frequency_cm-1": 576, "symmetry": "A″ (∥ b)", "relative_intensity": 54, "raman_active": true, "kinetic_energy": "P 63%, S 37%", "motion": "stretches P–S"}, {"frequency_cm-1": 597, "symmetry": "A′ (⊥ b)", "relative_intensity": 94, "raman_active": true, "kinetic_energy": "P 65%, S 35%", "motion": "stretches P–S"}, {"frequency_cm-1": 617, "symmetry": "A″ (∥ b)", "relative_intensity": 4, "raman_active": true, "kinetic_energy": "P 64%, S 36%", "motion": "stretches P–S"}]}, "ground_state": {"method": "r²SCAN+rVV10", "program": "dft", "energy_above_hull_meV_per_atom": 19, "magnetic_order": "none"}, "notes_on_the_results": {"notes": ["The second strongest line, at 597 cm⁻¹, is 94% as strong as the strongest, so a small error could make them change places.", "The Born charges, as means over directions and each element's atoms, are 2.67 for Ge, 2.12 for P and −1.60 for S. A line's dipole needn't follow from the mean Born charges, since their principal values run from 1.67 to 4.18 for Ge, from 0.42 to 3.67 for P and from −3.23 to −0.38 for S."]}, "run_times": {"this_property": ["r²SCAN+rVV10 finite-difference Γ-point phonons with their ground state (20 atoms, 36 k-points): 6.3 min on 16 vCPUs (Intel Xeon).", "r²SCAN DFPT permittivity and Born charges with their ground state (20 atoms, 36 k-points, further k-points of its own for the field's response): 48 s on 16 vCPUs (Intel Xeon).", "Together these used 1.9 vCPU-hours."]}}